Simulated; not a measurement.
{"subject": "Segregation of B to the (11-24)[1-100] symmetric tilt boundary of Ru (hcp)", "series": ["Guests at the (11-24)[1-100] symmetric tilt boundary of Ru (hcp), in which the guest changes", "B at the grain boundaries of Ru (hcp), in which the boundary changes", "B at the (11-24)[1-100] symmetric tilt boundary of hcp metals, in which the host changes"], "method": "Plane-wave PAW r²SCAN, at a cutoff of 450 eV, with no spin–orbit coupling, zero-point energy or entropy. The periodic cell has 120 sites and one guest for every 0.65 nm² of the boundary, 8.3 Å from its images. Its size is fixed, and its second boundary, whose atoms are held, is 12.9 Å away. The learned potential PET-MAD proposed forms at the boundary from 51 starts. r²SCAN relaxed 4 of those forms, mostly the likeliest to be lowest. The perfect crystal, in a cell of 96 sites, was searched likewise. The starts had the guest both on sites and in holes, and an atom that it replaces goes to the perfect crystal. A guest beside a vacancy wasn't tried, and a large one may lie lower there. Relaxations ran to 0.015 eV/Å, looser than the program's default, on 6 k-points with a Gaussian smearing of 0.25 eV. Each energy is a single point on 34 k-points, at a smearing of 0.15 eV, with a search for lower electronic states, extrapolated to no smearing. In those the program solves a few k-points and interpolates to the rest, which isn't its default, and the search's trials take a coarser mesh. The other cells' meshes are about as dense. The other methods are such single points on r²SCAN's lowest structures, scaled to their own volume of Ru: PBEsol (360 eV, lengths × 0.9954) and RPBE (360 eV, lengths × 1.0116). Neighbours are an element's atoms up to 1.25 times as far as its nearest. A segregation energy is a form's energy less that of the guest's lowest form in the perfect crystal, so a negative one means that the boundary binds it. Whether the guest would dissolve or precipitate isn't tested.", "known_errors": "In our tests on 14 cases in metals, twice the area moved the lowest segregation energy by 0.04 eV on average (6% of the mean size, and at most 0.20 eV), and the change in the work of separation by 0.05 eV on average (5% of the mean size, and at most 0.39 eV). Harder searches on other potentials found a form over 0.05 eV lower, in the bulk or at the boundary, in none of 40 random cases, and on the faces in 1 of 40.", "lab_check": "This sort missed its lab check, of segregation energies in metals. Differences between guests' enthalpies in one metal were off by 0.43 eV, or 139% of their measured size. The median of three of our higher-energy boundaries stood for a polycrystal. Ours is the lowest site's energy at 0 K, while a measurement is made hot, and averages over many sites.", "clean_boundary": {"method": "r²SCAN", "crystal": "hcp", "disorientation_deg": 76.47, "energy_J_m2": 1.985, "excess_volume_A": 0.33, "work_of_separation_J_m2": 5.03, "roomiest_hole_radius_A": 2.19, "roomiest_hole_radius_in_the_bulk_A": 1.89, "repeat_in_coincidence_cells": 1, "found_by": "A search of 1,062 trials on interatomic potentials, ranked by the learned PET-MAD, varied the grains' slide, the boundary's number of atoms and its repeat, at the crystal's composition. r²SCAN relaxed the lowest candidates, and this is the lowest of those that ended soundly, or the simplest that ties with it."}, "in_the_perfect_crystal": [{"form": "interstitial", "r²SCAN": {"nearest_site_of_the_clean_cell_A": 1.89, "guest_to_neighbours_A": {"Ru": [2.02, 2.02, 2.02, 2.02, 2.02, 2.02]}, "guest_Voronoi_volume_A3": 8.2, "largest_move_of_the_host_A": 0.13, "guest_Bader_charge_e": -0.12}}, {"form": "in place of Ru", "r²SCAN": {"site_without_the_guest": {"neighbours": "12 Ru at a mean 2.67 Å", "Voronoi_volume_A3": 13.5}, "guest_off_that_site_A": 0.63, "guest_to_neighbours_A": {"Ru": [2.19, 2.19, 2.45, 2.46, 2.48, 2.48]}, "guest_Voronoi_volume_A3": 12.8, "largest_move_of_the_host_A": 0.06, "guest_Bader_charge_e": -0.16, "above_the_lowest_eV": 1.07}}], "at_the_boundary": [{"form": "interstitial, on the plane", "such_places_per_nm2": 6.2, "r²SCAN": {"nearest_site_of_the_clean_cell_A": 2.11, "guest_to_neighbours_A": {"Ru": [2.15, 2.15, 2.28, 2.3, 2.3, 2.35, 2.35, 2.64]}, "guest_Voronoi_volume_A3": 10.2, "largest_move_of_the_host_A": 0.06, "guest_Bader_charge_e": -0.14, "segregation_energy_eV": -2.31}}, {"form": "in place of Ru, 1.2 Å from the plane", "such_places_per_nm2": 12.4, "r²SCAN": {"site_without_the_guest": {"neighbours": "10 Ru at a mean 2.63 Å", "Voronoi_volume_A3": 14.0}, "guest_off_that_site_A": 0.35, "guest_to_neighbours_A": {"Ru": [2.13, 2.21, 2.27, 2.34, 2.37, 2.57]}, "guest_Voronoi_volume_A3": 11.7, "largest_move_of_the_host_A": 0.52, "guest_Bader_charge_e": -0.14, "segregation_energy_eV": -0.82}}, {"form": "near a site of Ru, whose atom it has pushed into a hole, 2.6 Å from the plane", "such_places_per_nm2": 12.4, "r²SCAN": {"site_without_the_guest": {"neighbours": "11 Ru at a mean 2.68 Å", "Voronoi_volume_A3": 14.6}, "guest_off_that_site_A": 0.83, "guest_to_neighbours_A": {"Ru": [2.07, 2.17, 2.17, 2.22, 2.32, 2.5]}, "guest_Voronoi_volume_A3": 10.8, "largest_move_of_the_host_but_for_the_pushed_atom_A": 0.36, "guest_Bader_charge_e": -0.07, "segregation_energy_eV": -0.31}}], "lowest_form": {"segregation_energy_eV": {"r²SCAN": -2.31, "PBEsol": -2.52, "RPBE": -2.11}, "agreement": "The methods agree on the sign. In r²SCAN, PBEsol and RPBE the boundary binds the guest. They span 0.41 eV, or 16% of the largest."}, "cohesion": {"method": "The cell is parted at the weakest cut that was found for the clean boundary (others may be as weak) by 13 Å of vacuum, with a dipole correction, and relaxed. The change in the work of separation is the guest's energy on the faces less that in its lowest form at the boundary (Rice and Wang's measure), so a positive one strengthens it and a negative one embrittles it. This is ideal brittle parting, with no plasticity, and it matters only as far as the guest gathers there. r²SCAN relaxed 3 of the potential's forms on the faces.", "lab_check": "This sort passed its lab check, of the sign of a guest's effect on cohesion in metals. Most of those measurements are loose, and the size of the change is unchecked.", "doubts": ["Some of these results are doubtful; see the notes after them."], "with_the_guest_in_its_lowest_form_on_or_just_under_either_face": {"form": "added, in the outermost plane of a face", "r²SCAN": {"guest_to_neighbours_A": {"Ru": [2.11, 2.11, 2.12, 2.12]}, "largest_move_of_the_host_A": 0.07, "guest_Bader_charge_e": -0.15, "change_in_work_function_eV": 0.17, "segregation_energy_eV": -1.95}, "change_in_work_of_separation_eV_per_guest": {"r²SCAN": 0.36, "PBEsol": 0.48, "RPBE": 0.41}, "at_this_coverage": {"r²SCAN": {"J_m2": 0.09, "percent_of_the_clean_work": 1.8}}, "agreement": "The methods agree on the sign. In r²SCAN, PBEsol and RPBE it raises the work of separation of the boundary. They span 0.12 eV, or 25% of the largest."}, "with_the_guest_left_where_that_cut_finds_it": {"form": "added, in the outermost plane of a face", "r²SCAN": {"guest_to_neighbours_A": {"Ru": [2.11, 2.11, 2.12, 2.12]}, "largest_move_of_the_host_A": 0.07, "guest_Bader_charge_e": -0.15, "change_in_work_function_eV": 0.17, "segregation_energy_eV": -1.95}, "change_in_work_of_separation_eV_per_guest": {"r²SCAN": 0.36, "PBEsol": 0.48, "RPBE": 0.41}, "at_this_coverage": {"r²SCAN": {"J_m2": 0.09, "percent_of_the_clean_work": 1.8}}, "agreement": "The methods agree on the sign. In r²SCAN, PBEsol and RPBE it raises the work of this parting, which isn't the easiest. They span 0.12 eV, or 25% of the largest."}, "notes_on_the_results": {"doubts": ["In r²SCAN, on the faces, the cell without the guest is magnetic, which may be an artefact."]}}, "structure": {"about": "The lowest form at the boundary, relaxed in r²SCAN, in Å, from the guest outwards. The boundary is normal to z.", "cell": [[4.684, -6.886, 0.0], [4.684, 6.886, 0.0], [0.0, 0.0, 25.767]], "atoms": "B 0.00 0.00 0.00; Ru 1.05 0.40 -1.83; Ru 1.05 0.41 1.83; Ru -2.06 -0.99 0.00; Ru -1.33 1.46 1.19; Ru -1.33 1.45 -1.19; Ru 0.24 -2.02 1.18; Ru 0.25 -2.02 -1.18; Ru 1.04 2.43 0.00; Ru 2.58 -1.01 0.00; Ru -1.35 -0.69 2.65; Ru -1.35 -0.69 -2.66; Ru 0.29 2.76 -2.64; Ru 0.28 2.76 2.64; Ru 3.38 1.44 -1.17; Ru 3.38 1.45 1.17; Ru -3.63 0.42 -1.80; Ru -3.63 0.42 1.80; Ru -2.11 -3.03 1.78; Ru -2.11 -3.03 -1.78; Ru 1.07 -1.74 3.57; Ru 1.07 -1.74 -3.57; Ru 3.35 -0.67 2.63; Ru 3.35 -0.68 -2.63; Ru 2.58 -3.01 1.79; Ru 2.58 -3.02 -1.79; Ru 0.26 0.64 4.36; Ru 0.26 0.64 -4.36; Ru -2.13 1.70 3.58; Ru -2.13 1.70 -3.58; Ru 1.04 -4.45 0.00; Ru 2.58 1.72 3.58; Ru 2.58 1.72 -3.58; Ru 0.28 -4.13 2.64; Ru 0.28 -4.14 -2.64; Ru 0.24 4.88 1.16; Ru 0.24 4.88 -1.17; Ru -1.31 -2.80 4.35; Ru -1.31 -2.80 -4.35; Ru -2.08 -0.42 5.20; Ru -2.08 -0.42 -5.20; Ru 2.61 -0.41 5.20; Ru 2.60 -0.42 -5.20; Ru 1.03 3.03 5.20; Ru 1.03 3.02 -5.20; Ru -1.31 4.08 -4.35; Ru -1.31 4.08 4.34; Ru 0.25 -1.49 6.02; Ru 0.25 -1.49 -6.02; Ru 1.07 5.14 -3.57; Ru 1.07 5.14 3.57; Ru -1.31 1.96 6.02; Ru -1.30 1.95 -6.03; Ru 1.03 -3.86 5.20; Ru 1.03 -3.86 -5.21; Ru 1.04 0.91 6.88; Ru 1.04 0.90 -6.89; Ru 0.25 -6.25 4.35; Ru 0.25 -6.25 -4.35; Ru -2.09 -2.53 6.88; Ru -2.09 -2.54 -6.88; Ru 2.59 -2.54 6.88; Ru 2.59 -2.54 -6.88; Ru -1.32 -0.16 7.70; Ru -1.31 -0.16 -7.70; Ru -3.64 0.91 6.88; Ru -3.64 0.90 -6.88; Ru -1.30 -4.93 6.02; Ru -1.30 -4.93 -6.03; Ru 0.25 5.40 6.02; Ru 0.25 5.40 -6.02; Ru 0.26 3.28 -7.70; Ru 0.26 3.28 7.70; Ru 3.37 -0.16 7.70; Ru 3.37 -0.16 -7.70; Ru 0.26 -3.61 7.70; Ru 0.26 -3.61 -7.70; Ru 1.03 -1.22 8.55; Ru 1.03 -1.22 -8.56; Ru -2.09 2.22 8.55; Ru -2.09 2.22 -8.56; Ru 2.60 2.22 8.55; Ru 2.60 2.22 -8.56; Ru -3.65 -1.22 8.55; Ru -3.65 -1.22 -8.55; Ru 0.22 1.16 9.33; Ru 0.22 1.16 -9.33; Ru -1.27 -2.28 9.33; Ru -1.27 -2.28 -9.33; Ru -2.06 0.10 10.27; Ru -2.06 0.10 -10.27; Ru -1.27 4.60 9.33; Ru -1.27 4.60 -9.33; Ru 2.63 0.10 10.27; Ru 2.63 0.10 -10.27; Ru 1.01 -3.34 10.27; Ru 1.00 -3.34 -10.27; Ru 1.01 3.54 10.27; Ru 1.00 3.54 -10.27; Ru 0.22 -5.73 9.33; Ru 0.22 -5.73 -9.33; Ru 0.23 -1.00 11.10; Ru 0.23 -1.00 -11.10; Ru -1.29 2.44 11.10; Ru -1.29 2.44 -11.10; Ru 1.04 1.42 11.72; Ru 1.04 1.42 -11.72; Ru -1.29 -4.45 11.10; Ru -1.29 -4.45 -11.10; Ru -2.09 -2.02 11.72; Ru -2.09 -2.02 -11.72; Ru 2.59 -2.02 11.72; Ru 2.59 -2.02 -11.72; Ru -3.65 1.42 11.72; Ru -3.65 1.42 -11.72; Ru 0.24 5.88 11.10; Ru 0.24 5.88 -11.10; Ru -1.30 0.43 12.88; Ru 0.25 -3.01 12.88; Ru 3.38 0.43 12.88; Ru 0.25 3.87 12.88"}, "run_times": ["relaxations with the learned potential PET-MAD, which propose the guest's sites, 4 runs (96 to 120 atoms): 93 to 237 s each on 16 vCPUs (AMD EPYC, Intel Xeon).", "r²SCAN relaxation, 10 runs (96 to 121 atoms): 79 to 2,850 s each on 8 vCPUs (AMD EPYC, Intel Xeon).", "r²SCAN single point, with a search for lower electronic states, in the DFT code, 3 runs (96 to 97 atoms): 659 to 976 s each on 8 vCPUs (AMD EPYC).", "PBEsol stresses of the perfect crystal, for its lattice, in the DFT code (2 atoms): 13 s on 16 vCPUs (AMD EPYC).", "PBEsol single point, with a search for lower electronic states, in the DFT code, 2 runs (96 to 97 atoms): 295 to 452 s each on 8 vCPUs (AMD EPYC).", "RPBE stresses of the perfect crystal, for its lattice, in the DFT code (2 atoms): 13 s on 16 vCPUs (AMD EPYC).", "RPBE single point, with a search for lower electronic states, in the DFT code, 2 runs (96 to 97 atoms): 255 to 383 s each on 8 vCPUs (AMD EPYC).", "r²SCAN single point, with a search for lower electronic states, in the DFT code, 2 runs (120 atoms): 40 to 103 s each on one H200.", "r²SCAN single point, with a search for lower electronic states, in the DFT code, 3 runs (120 to 121 atoms): 706 to 2,278 s each on 16 vCPUs (AMD EPYC, Intel Xeon).", "PBEsol single point, with a search for lower electronic states, in the DFT code, 2 runs (120 to 121 atoms): 270 to 676 s each on 16 vCPUs (AMD EPYC, AMD EPYC 9755).", "RPBE single point, with a search for lower electronic states, in the DFT code, 2 runs (120 to 121 atoms): 363 to 974 s each on 16 vCPUs (AMD EPYC, Intel Xeon).", "r²SCAN relaxation, 7 runs (119 to 121 atoms): 610 to 4,181 s each on 16 vCPUs (AMD EPYC, Intel Xeon).", "r²SCAN single point, with a search for lower electronic states, in the DFT code, 4 runs (120 to 121 atoms): 1,468 to 2,958 s each on 32 vCPUs (Intel Xeon).", "PBEsol single point, with a search for lower electronic states, in the DFT code, 2 runs (121 atoms): 35 to 48 s each on one H100.", "PBEsol single point, with a search for lower electronic states, in the DFT code (120 atoms): 29 s on one H200.", "RPBE single point, with a search for lower electronic states, in the DFT code, 2 runs (121 atoms): 70 to 72 s each on one H100.", "RPBE single point, with a search for lower electronic states, in the DFT code (120 atoms): 47 s on one H200."]}